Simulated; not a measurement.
{"series": "Thermal ALD from MoOCl4 and (CH3)3CNH2", "what_changes": "the film or its face", "about": "These values are gathered from the members' own records, and the series may have further members that aren't given here. A pair of members is compared in the methods that have both. The methods disagree on it if two put it in opposite orders, each by more than any stated margin, and it's otherwise too close to tell if one is within that margin. Signs are counted likewise. A percentage is null where the mean size is within the margin. Agreement between methods doesn't show that they're right.", "quantities": [{"quantity": "the width of the film's window of self-limited growth up to 400 °C, in K (25 for each temperature in it)", "methods_and_checks": ["Our own mean-field simulations of thermal ALD on one face of the film, every 25 °C from 50 to 650 °C, with rate constants from plane-wave DFT: rev-vdW-DF2's structures and vibrations, and each functional's single points. Doses are 10 Pa of the precursor for 2 s and 100 Pa of each co-reactant for 10 s. optB88-vdW is close kin to rev-vdW-DF2, and RPBE has no dispersion, which can give a molecule a false barrier to landing. The model has only the film's own surface and buries free carbon only where a quantity says so, so it can miss the decomposition that ends a real window. It assumes that by-products never return, so that an uphill cycle can run, that a dose of Si or B limits itself, and that just one layer of a compound film can react in a cycle, and mixes freely. It also assumes that H and a co-reactant's own species don't crowd the precursor's, though in DFT's layers they do. Many windows rest on that, so a note gives rev-vdW-DF2's value with shared crowding where it differs. Each cycle has its own list of steps, whose choice can change a carbon-bearing precursor's growth hundreds of times, and decide whether there is any. A full layer can jam, since a step's products need their whole size in it, which can give a false lack of growth. Growth can be very sensitive to those sizes: making one residue 7% smaller cut one cycle's a hundredfold, and giving fragments that differ only in H their own sizes, in place of one, moved some onsets by over 200 K, in several functionals alike. Growth counts as the film's where it's near its composition, the precursor doesn't go on depositing with its residues, and no one foreign solid stays favoured, with over one atom a nm² of its foreign elements on the face, through all the doses (in unlimited growth, the precursor's) of the last cycle, or of most of the last ones where they swing. One usually is after some dose, so a real film may be impure. Growth doesn't count as self-limited where a longer dose of the precursor, or of a co-reactant with Al or Zn, was found to raise the deposit steeply, to several layers. All four functionals put every checked deposition from a halide, a carbonyl or RuO4 too far uphill, by about half of its enthalpy's mean size, so a lack of growth, or etching, may be false even where they agree. This model missed our pass mark against published processes (70% of each outcome right, and temperatures within 50 K, better than guessing their median and 75% in order). So did an earlier version, whose cases guided its changes. It ran at its own doses, on flat faces, and is fitted to no case, but wasn't built blind to any. Growth counted, self-limited or not, at any temperature that the paper tried, unless one foreign solid stayed favoured. The figures are rev-vdW-DF2's. Its new cases are too few for a pass. Of 6 processes that grew the metal, it grew it in 3, but all of those are just old cases with one more dose. In 6 that grew an oxide or a nitride, it grew no metal, but nothing else either. For 7 precursors, its temperatures of decomposition were a mean 219 K from the published ones (42% of the absolute temperature; +162 K with its sign), or 120 K (23%; +40 K) if their carbon can become graphite, against 85 K for guessing their median. Many of the published ones are only upper bounds, and one is disputed. On the old cases, which are no test of the changes, it grew the metal in 19 of the 24 that did (RPBE in 4, and rev-vdW-DF2 in 2 if every adsorbate crowds every other), and wrongly in 3 of the 11 that didn't. It was off by 78 K (16%; +58 K) in 18 lowest reported temperatures of growth, against 47 K for guessing, and by 267 K (50%; +255 K) in 8 of decomposition, or 126 K (24%; +37 K) with graphite, against 86 K. Temperatures outside 50 to 650 °C count as those ends, and without graphite 9 of the 15 precursors didn't decompose below 650 °C. Most of the processes that grew the metal burn the ligands of Ru, Rh or Ir, and none confirms the model's growth from a chloride, or of a silicide or an aluminide. The model also missed our pass mark on published processes for Co, Cu, Ni, Pt, W and four nitrides, with no silicide or aluminide among them. They were listed beforehand, but the model was then changed after runs on closely related cycles, and a few weren't calculated. In rev-vdW-DF2 it grew the metal in 13 of 15 that did (7 if every adsorbate crowds every other, and 4 in RPBE), though two of those were only a Cu precursor's own decomposition. The count stayed at 13 until more of nitrogen's steps were added, which made it 14, but that came after these results had been seen, so the gain is no test. It grew the metal in just 2 of 12 more that had been set aside as poorer tests. It grew a conducting nitride in 2 of 10 that did, and only from 450 °C. Of 28 that gave an oxide, another nitride or nothing, it wrongly grew the conductor in 11 (4 with that crowding), and nothing in 14. With O₂ or O₃ as the only co-reactant, all 12 processes of Co, Cu, Ni and W really gave oxides, but it gave the metal in 7. It was off by a mean 122 K (23% of the absolute temperature; +89 K with its sign) in 11 lowest reported temperatures of growth, most of all on the nitrides, against 79 K for guessing their median. In 11 temperatures of decomposition, many only bounds and none on Cu or Ni, it was off by 264 K (51%; +264 K), or 135 K (26%; +84 K) with graphite, against 66 K. Those figures count as 650 °C the 2 that didn't grow below that, and the 7 that didn't decompose (1 with graphite)."], "members": [{"member": "Mo(110)", "note": "Near or below the simulated amounts of O*, DFT's layers rebuild the face or react, so their saturation is unsure, and a real face may go on reacting.", "rev-vdW-DF2": 0.0, "r²SCAN+rVV10": 0.0, "optB88-vdW": 0.0, "RPBE": 0.0}, {"member": "β-Mo₂N(001)", "note": "On a nitride the model has only some of the states through which a real cycle may run, and the metal has to lose its halogens and organic ligands before it joins the film. That can decide the outcome, so a lack of growth may be false.", "rev-vdW-DF2": 0.0, "r²SCAN+rVV10": 0.0, "optB88-vdW": 0.0, "RPBE": 0.0}], "agreement": {"margin": 25.0, "all methods but RPBE": {"on_each_member's_sign": {"agree": 0, "disagree": 0, "too_close_to_tell": 2}, "on_each_pair's_order": {"agree": 0, "disagree": 0, "too_close_to_tell": 1}}, "all methods": {"on_each_member's_sign": {"agree": 0, "disagree": 0, "too_close_to_tell": 2}, "on_each_pair's_order": {"agree": 0, "disagree": 0, "too_close_to_tell": 1}}, "r²SCAN+rVV10 against rev-vdW-DF2": {"on_each_member's_sign": {"agree": 0, "disagree": 0, "too_close_to_tell": 2}, "on_each_pair's_order": {"agree": 0, "disagree": 0, "too_close_to_tell": 1}, "mean_difference": 0.0, "mean_absolute_difference_as_percent_of_the_mean_size": null, "mean_absolute_difference_in_changes_between_members_as_percent_of_their_mean_size": null}, "optB88-vdW against rev-vdW-DF2": {"on_each_member's_sign": {"agree": 0, "disagree": 0, "too_close_to_tell": 2}, "on_each_pair's_order": {"agree": 0, "disagree": 0, "too_close_to_tell": 1}, "mean_difference": 0.0, "mean_absolute_difference_as_percent_of_the_mean_size": null, "mean_absolute_difference_in_changes_between_members_as_percent_of_their_mean_size": null}, "RPBE against rev-vdW-DF2": {"on_each_member's_sign": {"agree": 0, "disagree": 0, "too_close_to_tell": 2}, "on_each_pair's_order": {"agree": 0, "disagree": 0, "too_close_to_tell": 1}, "mean_difference": 0.0, "mean_absolute_difference_as_percent_of_the_mean_size": null, "mean_absolute_difference_in_changes_between_members_as_percent_of_their_mean_size": null}}}]}